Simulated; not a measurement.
{"formula": "Sr6Au(CN2)2N3", "space_group": "P2_12_12", "property": "band gap", "method": {"name": "HSE06, without phonons or spin–orbit coupling, but for the values that name the coupling", "program": "dft", "known_error": "In our tests on 150 semiconductors to which it gave 1 to 4 eV, HSE06 missed the measured gap by 0.3 eV on average, and was up to about 1 eV too narrow in ionic ones."}, "notes": ["The change that spin–orbit coupling makes to the gap is from HSE06 made self-consistent with it.", "In our tests on 16 gaps under 4 eV, HSE06 with the coupling was 0.2 eV narrower than measured on average, and it can be 1 eV narrower in an ionic crystal.", "Coordinates of k are in the reciprocal axes of the conventional cell."], "structure": {"cell": {"a": 10.068, "b": 14.694, "c": 3.837}, "sites": [["Sr", "4c", 0.0675, 0.3897, 0.4634], ["Sr", "4c", 0.1094, 0.8296, 0.984], ["Sr", "4c", 0.2414, 0.5523, 0.9587], ["Au", "2a", 0, 0, 0.5144], ["C", "4c", 0.2216, 0.2136, 0.661], ["N", "2b", 0, 0.5, 0.9547], ["N", "4c", 0.1253, 0.2377, 0.8349], ["N", "4c", 0.1746, 0.6899, 0.4848], ["N", "4c", 0.1874, 0.9375, 0.5153]], "relaxed_in": "r²SCAN", "starting_structure": "a guess, made by putting other elements into another crystal's structure, and relaxing or resizing it with learned potentials"}, "values": {"band_gap_eV": 1.87, "gap_type": "indirect, but nearly direct", "valence_top_at": "Γ", "conduction_bottom_at": "zone-boundary point k = (0, 0, 0.5)", "least_direct_gap_eV": 1.9, "least_direct_gap_at": "zone-boundary point k = (0, 0, 0.5)", "band_gap_with_spin_orbit_eV": 1.82, "least_direct_gap_with_spin_orbit_eV": 1.84}, "ground_state": {"method": "r²SCAN", "program": "dft", "energy_above_hull_meV_per_atom": 0, "band_gap_eV": 1.27, "band_gap_with_spin_orbit_eV": 1.2, "magnetic_order": "none"}, "run_times": {"this_property": ["HSE06 single point with band energies (32 atoms, 32 k-points, bands at 4 k-points): 58 s on 32 vCPUs (AMD EPYC).", "HSE06 single point with band energies (32 atoms, 10 k-points, bands at 1 k-point): 26 s on 16 vCPUs (AMD EPYC).", "HSE06+SOC single point with band energies (32 atoms, 10 k-points, bands at 1 k-point): 2.0 min on 32 vCPUs (AMD EPYC).", "Together these used 1.7 vCPU-hours."]}}